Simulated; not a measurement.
{"formula": "TaRuSe4", "space_group": "Pmn2_1", "property": "Bader charges", "method": {"name": "r²SCAN+rVV10, with Bader's analysis of the density", "program": "our DFT code", "known_error": "In our tests on over 100 crystals, our DFT code's and VASP's mean charges of an element differed by 0.01 e in the median, and by about 0.3 e at most, in perchlorates, where our DFT code's match a calculation with all the electrons."}, "notes": ["Sites are numbered by element in the order of the structure's list, and are given only where an element's atoms differ by 0.05 e or more.", "A Bader charge is not an oxidation state: in a salt it's usually smaller, and in an alloy it also counts how the atoms share the space.", "Our own script averages the atoms' charges, and gives any maximum of the density on a bond between two like atoms of a non-metal or metalloid to those atoms.", "Electrons between the atoms, as in an electride, count as an atom's unless the density has a maximum there.", "The values leave out spin–orbit coupling.", "The remaining notes are on the crystal's structure and ground state.", "The magnetic orders were compared without spin–orbit coupling, which is strong on Ru, and can change which is lowest.", "r²SCAN+rVV10 can give a metal moments that are too large, or that the real one lacks, and can choose the wrong order."], "caution": "The crystal's structure or ground state is in some doubt; see the notes after the results.", "values": {"mean_charges_e": {"Ru": 0.37, "Ta": 1.78, "Se": -0.54}, "charges_of_unlike_sites_e": {"Se1": -0.28, "Se2": -0.63, "Se3": -0.79, "Se4": -0.63, "Se5": -0.8, "Se6": -0.44, "Se7": -0.28, "Se8": -0.45}, "mean_basin_volumes_Å3": {"Ru": 14.7, "Ta": 12.8, "Se": 25.4}}, "structure": {"cell": {"a": 3.462, "b": 11.839, "c": 12.611}, "sites": [["Ru", "2a", 0, 0.0384, 0], ["Ru", "2a", 0, 0.2494, 0.4892], ["Ta", "2a", 0, 0.5517, 0.9972], ["Ta", "2a", 0, 0.7623, 0.4937], ["Se", "2a", 0, 0.0637, 0.3899], ["Se", "2a", 0, 0.184, 0.8546], ["Se", "2a", 0, 0.3504, 0.1074], ["Se", "2a", 0, 0.3939, 0.6361], ["Se", "2a", 0, 0.5609, 0.3848], ["Se", "2a", 0, 0.6951, 0.8541], ["Se", "2a", 0, 0.8529, 0.0991], ["Se", "2a", 0, 0.9072, 0.6354]], "relaxed_in": "r²SCAN+rVV10", "starting_structure": "a guess, made by putting other elements into another crystal's structure, and relaxing or resizing it with learned potentials"}, "ground_state": {"method": "r²SCAN+rVV10", "program": "our DFT code", "energy_above_hull_meV_per_atom": 27, "magnetic_order": "ferrimagnetic", "kind_of_order_is_decided_in_this_method": false}, "notes_on_the_results": {"notes": ["The remaining notes are on the crystal's structure and ground state.", "The magnetic order is undecided, since the lowest states are too close to rank with confidence. Its opposed Ru moments are equal, as in an antiferromagnet, and it counts as ferrimagnetic only because no symmetry relates their sites.", "Spin–orbit coupling takes the ground state's density of states at the Fermi level from 0.23 to 0.15 per eV per atom."]}, "run_times": {"this_property": ["Our DFT code, r²SCAN+rVV10 single point with Bader charges (24 atoms, 180 k-points, spin-polarised): 3.4 min on 16 vCPUs (AMD EPYC)."]}}